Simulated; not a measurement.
{"material": "I4/mmm SrO₂(001) on Pm-3m KTaO₃(100)", "family": "junctions of semiconductors and insulators", "design": {"substrate": "KTaO3", "film": "SrO2", "fit": 1}, "method": "One abrupt interface between two stoichiometric slabs in vacuum, at 0 K, with the film strained to the substrate. Indices are on the axes of each space group's standard setting. Each crystal was relaxed beforehand in r²SCAN+rVV10 in VASP. The learned potential PET-MAD ranked its faces and endings, and with D3 chose the arrangement, and but for magnetic metals and some other magnets set the film's thinning and inner displacements and each slab's far face, which DFT holds as they are. r²SCAN+rVV10 in our DFT code (PAW, 480 eV, dipole correction) relaxed up to 6 Å on each side of the interface, and the same atoms of each slab alone, for up to three pairs of endings. The values are those of the pair with the highest work of separation less the cost of its two cuts, which is the potential's less what the bare slabs gain in DFT. Band edges are those of the unstrained bulk crystals in HSE06, plus any spin–orbit shift from r²SCAN in VASP, lined up by the atoms' potentials in each slab's middle, and followed to the interface along any field there.", "check_against_measurements": {"summary": "The valence offsets were compared with published measurements on 103 pairs, whatever face was measured, and the conduction offsets on 40, many of them derived from measured gaps. They were 0.91 and 0.93 eV off (root mean square). Half of the valence offsets were within 0.38 eV, but 19 missed by over 1 eV, and the worst by 3.9 eV. Sorted afterwards, those with a face that is said to be made neutral by a partly filled plane, or with a warning of a field, did no better than predicting no change, and those with a gap of over 6 eV were about 1.2 eV off. The work and the dipole are unchecked. About a fifth of the library was added after this comparison: most of its magnets, ordered alloys and semimetals, every crystal of over 24 atoms, and those with Pr, Nd or a noble gas.", "properties": {"valence offset": {"bar": "missed, with a mean error in a change of 0.92 eV, against a bar of 0.35 and 1.76 for predicting no change", "least_change_taken_as_resolved": "0.95 eV"}, "conduction offset": {"bar": "missed, with a mean error in a change of 0.70 eV, against a bar of 0.35 and 1.42 for predicting no change", "least_change_taken_as_resolved": "0.95 eV"}}}, "known_limit": "Our DFT code often warns that a k-mesh, which is shifted off Γ, lacks the crystal's symmetry. For 107 bulk crystals with that warning, the HSE06 gaps were within 0.1 eV of VASP's. Its effect on the slabs is untested.", "warnings": ["Nothing tests how far the two crystals would react in time, or whether this interface could be grown. Other faces, endings or oxygen contents can give very different values."], "caution": "Some of these results are doubtful; see the notes after them.", "substrate": {"formula": "KTaO3", "space_group": "Pm-3m", "lattice_lengths_A": [3.982, 3.982, 3.982], "face": "(100)", "cells_in_the_ending": 2, "outer_planes_before_relaxing": "KO, Ta₂O₄ at 2.0 Å", "on_the_relaxed_bare_face": "each element's outermost atom lies at a depth of 0.0 Å for K, 0.1 Å for O and 1.9 Å for Ta", "hse06_gap_eV": 3.43, "r2scan_rvv10_gap_without_spin_orbit_coupling_eV": 2.63, "spin_orbit_coupling_included": true, "bare_ionisation_energy_eV": 5.54, "bare_electron_affinity_eV": 2.11}, "film": {"formula": "SrO2", "space_group": "I4/mmm", "lattice_lengths_A": [3.532, 3.532, 6.64], "face": "(001)", "cells_in_the_ending": 1, "outer_planes_before_relaxing": "O, Sr at 0.7 Å, O at 1.5 Å", "on_the_relaxed_bare_face": "each element's outermost atom lies at a depth of 0.0 Å for O and 0.8 Å for Sr", "note": "The lattice lengths are the unstrained crystal's, and the bare levels the strained film's.", "hse06_gap_eV": 4.7, "r2scan_rvv10_gap_without_spin_orbit_coupling_eV": 3.46, "spin_orbit_coupling_included": true, "bare_ionisation_energy_eV": 6.01, "bare_electron_affinity_eV": 1.3}, "fit": "5 cells of SrO₂(001) on 4 of KTaO₃(100), with [2-10] along [001], in 63.4 Å² and 190 atoms; the film is strained by +0.9% and +0.9% in the plane and −0.2% along its normal", "values": {"valence_offset_eV": 0.33, "conduction_offset_eV": 1.61, "work_of_separation_J_per_m2": 0.3, "shortest_distance_across_A": 2.61, "interface_dipole_eV": 0.8, "alignment": "staggered (type II), with the lower conduction edge in KTaO₃ and the higher valence edge in SrO₂"}, "standard_errors": {}, "definitions": {"valence_offset_eV": "The film's valence edge less the substrate's.", "conduction_offset_eV": "The film's conduction edge less the substrate's.", "work_of_separation_J_per_m2": "The energy to part the interface into two relaxed slabs, with the film still strained.", "shortest_distance_across_A": "The shortest distance between an atom of the substrate and one of the film.", "interface_dipole_eV": "How far joining raises the film's levels against the substrate's, from where a common vacuum level puts them."}, "search": ["the learned potential PET-MAD, with D3's dispersion, relaxed 32 placings, and has a work of separation of 0.30 J/m² for this one", "KTaO₃(100) is made neutral by a partly filled outer plane, and ends, before relaxing and in 2 cells of its face, in KO, Ta₂O₄ at 2.0 Å", "SrO₂ ends, before relaxing and in one cell of its face, in O, Sr at 0.7 Å, O at 1.5 Å"], "other_endings": [], "bonding": "shortest distance across 2.61 Å (O–K, the film's atom first); contacts within 1.17 times their covalent radii and 0.7 Å of both atoms' shortest: O–K 3.2 per nm² at 2.61–2.64 Å, Sr–O 1.6 per nm² at 2.65 Å", "structure": {"cell_A": [[0.0, 7.964, 0.0], [-7.964, 0.0, 0.0], [0.0, 0.0, 53.76]], "symbols": "K O Ta O O Ta O O K O K O Ta O O Ta O O K O K O Ta O O Ta O O K O K O Ta O O Ta O O K O K O Ta O O Ta O O K O K O Ta O O Ta O O K O K O Ta O O Ta O O K O K O Ta O O Ta O O K O K O Ta O O Ta O O K O K O Ta O O Ta O O K O O Sr O O Sr O O Sr O O Sr O O Sr O O Sr O O Sr O O Sr O O Sr O O Sr O O Sr O O Sr O O Sr O O Sr O O Sr O O Sr O O Sr O O Sr O O Sr O O Sr O O Sr O O Sr O O Sr O O Sr O O Sr O O Sr O O Sr O O Sr O O Sr O O Sr O", "substrate_atoms": 100, "positions_from_the_learned_potential_A": [[-0.01, 0.0, 6.51], [-1.99, 5.97, 6.65], [-1.99, 5.97, 8.44], [-7.91, 5.99, 8.58], [-5.95, 4.03, 8.58], [-1.99, 1.99, 8.85], [-0.05, 1.97, 8.57], [-2.01, 3.93, 8.58], [-7.96, 7.96, 10.67], [-1.99, 5.97, 10.74], [-7.96, 3.98, 10.65], [-1.99, 1.99, 10.7], [-1.99, 5.97, 12.7], [0.0, 5.97, 12.7], [-5.97, 3.98, 12.7], [-1.99, 1.99, 12.7], [0.0, 1.99, 12.7], [-1.99, 3.98, 12.7], [0.0, 0.0, 14.69], [-1.99, 5.97, 14.69], [0.0, 3.98, 14.69], [-1.99, 1.99, 14.69], [-1.99, 5.97, 16.69], [0.0, 5.97, 16.69], [-5.97, 3.98, 16.69], [-1.99, 1.99, 16.69], [0.0, 1.99, 16.69], [-1.99, 3.98, 16.69], [0.0, 0.0, 18.68], [-1.99, 5.97, 18.68], [0.0, 3.98, 18.68], [-1.99, 1.99, 18.68], [-1.99, 5.97, 20.67], [0.0, 5.97, 20.67], [-5.97, 3.98, 20.67], [-1.99, 1.99, 20.67], [0.0, 1.99, 20.67], [-1.99, 3.98, 20.67], [-0.01, 0.01, 22.72], [-2.0, 5.99, 22.67], [-0.0, 3.97, 22.69], [-1.99, 1.99, 22.64], [-1.99, 5.98, 24.52], [-0.05, 5.95, 24.74], [-5.98, 3.93, 24.74], [-1.99, 2.0, 24.97], [-7.91, 2.01, 24.8], [-1.97, 4.04, 24.8], [-7.9, 4.0, 26.77], [-1.95, 2.06, 26.77], [-3.99, 3.98, 6.51], [-5.97, 1.99, 6.65], [-5.97, 1.99, 8.44], [-3.93, 2.01, 8.58], [-1.97, 0.05, 8.58], [-5.97, 5.97, 8.85], [-4.04, 5.95, 8.57], [-6.0, 7.91, 8.58], [-3.98, 3.98, 10.67], [-5.97, 1.99, 10.74], [-3.98, 7.96, 10.65], [-5.97, 5.97, 10.7], [-5.97, 1.99, 12.7], [-3.98, 1.99, 12.7], [-1.99, 0.0, 12.7], [-5.97, 5.97, 12.7], [-3.98, 5.97, 12.7], [-5.97, 0.0, 12.7], [-3.98, 3.98, 14.69], [-5.97, 1.99, 14.69], [-3.98, 0.0, 14.69], [-5.97, 5.97, 14.69], [-5.97, 1.99, 16.69], [-3.98, 1.99, 16.69], [-1.99, 0.0, 16.69], [-5.97, 5.97, 16.69], [-3.98, 5.97, 16.69], [-5.97, 0.0, 16.69], [-3.98, 3.98, 18.68], [-5.97, 1.99, 18.68], [-3.98, 0.0, 18.68], [-5.97, 5.97, 18.68], [-5.97, 1.99, 20.67], [-3.98, 1.99, 20.67], [-1.99, 0.0, 20.67], [-5.97, 5.97, 20.67], [-3.98, 5.97, 20.67], [-5.97, 0.0, 20.67], [-3.97, 3.98, 22.72], [-5.96, 1.98, 22.67], [-3.97, 0.01, 22.7], [-5.97, 5.97, 22.62], [-5.97, 1.99, 24.52], [-4.02, 1.97, 24.83], [-2.01, 7.92, 24.84], [-5.97, 5.97, 24.88], [-3.92, 6.0, 24.77], [-5.94, 0.05, 24.77], [-4.03, 7.91, 26.83], [-6.0, 5.94, 26.65], [-6.54, 3.98, 47.25], [-0.96, 4.78, 46.45], [-6.53, 3.98, 45.74], [-0.97, 4.79, 43.92], [-3.35, 5.58, 43.16], [-0.95, 4.78, 42.43], [-3.34, 5.58, 40.61], [-0.95, 4.78, 39.86], [-3.34, 5.58, 39.11], [-0.96, 4.78, 37.3], [-3.34, 5.58, 36.55], [-0.95, 4.78, 35.8], [-3.34, 5.58, 33.98], [-0.97, 4.77, 33.22], [-3.34, 5.6, 32.49], [-0.95, 4.8, 30.57], [-3.36, 5.54, 30.0], [-0.94, 4.78, 29.06], [-3.35, 5.57, 47.25], [-5.74, 6.37, 46.45], [-3.35, 5.58, 45.74], [-5.75, 6.38, 43.92], [-0.17, 7.17, 43.16], [-5.73, 6.38, 42.43], [-0.16, 7.17, 40.61], [-5.73, 6.38, 39.86], [-0.16, 7.17, 39.11], [-5.73, 6.38, 37.3], [-0.16, 7.17, 36.55], [-5.73, 6.38, 35.8], [-0.16, 7.17, 33.98], [-5.75, 6.38, 33.27], [-0.19, 7.18, 32.49], [-5.72, 6.41, 30.78], [-0.14, 7.18, 29.9], [-5.72, 6.4, 29.27], [-4.95, 0.79, 47.25], [-7.33, 1.59, 46.45], [-4.94, 0.8, 45.74], [-7.34, 1.6, 43.92], [-1.76, 2.4, 43.16], [-7.33, 1.6, 42.43], [-1.75, 2.4, 40.61], [-7.33, 1.6, 39.86], [-1.75, 2.4, 39.11], [-7.33, 1.6, 37.3], [-1.75, 2.4, 36.55], [-7.33, 1.6, 35.8], [-1.75, 2.4, 33.98], [-7.37, 1.61, 33.23], [-1.77, 2.4, 32.48], [-7.38, 1.62, 30.57], [-1.8, 2.33, 29.5], [-7.29, 1.64, 29.06], [-1.76, 2.38, 47.25], [-4.15, 3.18, 46.45], [-1.76, 2.39, 45.74], [-4.15, 3.19, 43.92], [-6.54, 3.99, 43.16], [-4.14, 3.19, 42.43], [-6.53, 3.99, 40.61], [-4.14, 3.19, 39.86], [-6.53, 3.99, 39.11], [-4.14, 3.19, 37.3], [-6.53, 3.99, 36.55], [-4.14, 3.19, 35.8], [-6.53, 3.99, 33.98], [-4.12, 3.19, 33.25], [-6.54, 3.98, 32.5], [-4.13, 3.17, 30.65], [-6.51, 4.01, 30.04], [-4.21, 3.17, 29.14], [-0.17, 7.16, 47.25], [-2.55, 7.96, 46.45], [-0.16, 7.17, 45.74], [-2.56, 0.01, 43.92], [-4.95, 0.8, 43.16], [-2.55, 0.01, 42.43], [-4.94, 0.8, 40.61], [-2.55, 0.01, 39.86], [-4.94, 0.8, 39.11], [-2.55, 0.01, 37.3], [-4.94, 0.8, 36.55], [-2.55, 0.01, 35.8], [-4.94, 0.8, 33.98], [-2.54, 0.03, 33.23], [-4.97, 0.84, 32.5], [-2.55, 0.01, 30.59], [-4.98, 0.82, 30.1], [-2.64, 7.87, 29.09]], "relaxed_positions_A": [[-0.01, 0.0, 6.51], [-1.99, 5.97, 6.65], [-1.99, 5.97, 8.44], [-7.91, 5.99, 8.58], [-5.95, 4.03, 8.58], [-1.99, 1.99, 8.85], [-0.05, 1.97, 8.57], [-2.01, 3.93, 8.58], [-7.96, 7.96, 10.67], [-1.99, 5.97, 10.74], [-7.96, 3.98, 10.65], [-1.99, 1.99, 10.7], [-1.99, 5.97, 12.7], [0.0, 5.97, 12.7], [-5.97, 3.98, 12.7], [-1.99, 1.99, 12.7], [0.0, 1.99, 12.7], [-1.99, 3.98, 12.7], [0.0, 0.0, 14.69], [-1.99, 5.97, 14.69], [0.0, 3.98, 14.69], [-1.99, 1.99, 14.69], [-1.99, 5.97, 16.69], [0.0, 5.97, 16.69], [-5.97, 3.98, 16.69], [-1.99, 1.99, 16.69], [0.0, 1.99, 16.69], [-1.99, 3.98, 16.69], [0.0, 0.0, 18.68], [-1.99, 5.97, 18.68], [0.0, 3.98, 18.68], [-1.99, 1.99, 18.68], [-1.99, 5.97, 20.67], [0.0, 5.97, 20.67], [-5.97, 3.98, 20.67], [-1.99, 1.99, 20.67], [0.0, 1.99, 20.67], [-1.99, 3.98, 20.67], [-0.01, 0.01, 22.71], [-1.99, 5.99, 22.67], [-0.01, 3.97, 22.69], [-1.99, 1.99, 22.65], [-1.99, 5.98, 24.52], [-0.05, 5.96, 24.74], [-5.99, 3.93, 24.74], [-1.99, 1.99, 24.96], [-7.91, 2.01, 24.8], [-1.97, 4.04, 24.79], [-7.91, 4.01, 26.73], [-1.96, 2.06, 26.76], [-3.99, 3.98, 6.51], [-5.97, 1.99, 6.65], [-5.97, 1.99, 8.44], [-3.93, 2.01, 8.58], [-1.97, 0.05, 8.58], [-5.97, 5.97, 8.85], [-4.04, 5.95, 8.57], [-6.0, 7.91, 8.58], [-3.98, 3.98, 10.67], [-5.97, 1.99, 10.74], [-3.98, 7.96, 10.65], [-5.97, 5.97, 10.7], [-5.97, 1.99, 12.7], [-3.98, 1.99, 12.7], [-1.99, 0.0, 12.7], [-5.97, 5.97, 12.7], [-3.98, 5.97, 12.7], [-5.97, 0.0, 12.7], [-3.98, 3.98, 14.69], [-5.97, 1.99, 14.69], [-3.98, 0.0, 14.69], [-5.97, 5.97, 14.69], [-5.97, 1.99, 16.69], [-3.98, 1.99, 16.69], [-1.99, 0.0, 16.69], [-5.97, 5.97, 16.69], [-3.98, 5.97, 16.69], [-5.97, 0.0, 16.69], [-3.98, 3.98, 18.68], [-5.97, 1.99, 18.68], [-3.98, 0.0, 18.68], [-5.97, 5.97, 18.68], [-5.97, 1.99, 20.67], [-3.98, 1.99, 20.67], [-1.99, 0.0, 20.67], [-5.97, 5.97, 20.67], [-3.98, 5.97, 20.67], [-5.97, 0.0, 20.67], [-3.97, 3.98, 22.71], [-5.96, 1.98, 22.67], [-3.97, 0.01, 22.69], [-5.97, 5.97, 22.63], [-5.97, 1.99, 24.52], [-4.02, 1.97, 24.82], [-2.01, 7.92, 24.84], [-5.97, 5.97, 24.87], [-3.93, 6.0, 24.77], [-5.95, 0.05, 24.76], [-4.02, 7.9, 26.78], [-5.99, 5.94, 26.65], [-6.56, 3.97, 47.2], [-0.98, 4.77, 46.4], [-6.56, 3.98, 45.69], [-0.99, 4.78, 43.87], [-3.38, 5.58, 43.12], [-0.98, 4.78, 42.38], [-3.37, 5.57, 40.56], [-0.98, 4.78, 39.81], [-3.37, 5.57, 39.06], [-0.98, 4.78, 37.25], [-3.37, 5.58, 36.5], [-0.98, 4.78, 35.75], [-3.37, 5.57, 33.93], [-0.98, 4.76, 33.16], [-3.34, 5.59, 32.45], [-0.97, 4.82, 30.52], [-3.38, 5.53, 29.98], [-0.93, 4.77, 29.03], [-3.38, 5.56, 47.2], [-5.76, 6.36, 46.4], [-3.37, 5.57, 45.69], [-5.77, 6.37, 43.87], [-0.19, 7.17, 43.12], [-5.76, 6.37, 42.38], [-0.18, 7.17, 40.56], [-5.76, 6.37, 39.81], [-0.18, 7.17, 39.06], [-5.76, 6.37, 37.25], [-0.18, 7.17, 36.5], [-5.76, 6.37, 35.75], [-0.18, 7.17, 33.93], [-5.76, 6.37, 33.22], [-0.2, 7.16, 32.44], [-5.73, 6.41, 30.74], [-0.15, 7.18, 29.87], [-5.74, 6.39, 29.23], [-4.97, 0.79, 47.2], [-7.36, 1.59, 46.4], [-4.96, 0.79, 45.69], [-7.36, 1.6, 43.87], [-1.78, 2.39, 43.12], [-7.35, 1.59, 42.38], [-1.77, 2.39, 40.56], [-7.35, 1.59, 39.81], [-1.77, 2.39, 39.06], [-7.35, 1.59, 37.25], [-1.77, 2.39, 36.5], [-7.35, 1.59, 35.75], [-1.77, 2.39, 33.93], [-7.38, 1.6, 33.17], [-1.77, 2.39, 32.43], [-7.4, 1.62, 30.53], [-1.82, 2.32, 29.4], [-7.29, 1.63, 29.03], [-1.78, 2.38, 47.2], [-4.17, 3.18, 46.4], [-1.78, 2.38, 45.69], [-4.18, 3.19, 43.87], [-6.56, 3.98, 43.12], [-4.16, 3.19, 42.38], [-6.55, 3.98, 40.56], [-4.16, 3.19, 39.81], [-6.55, 3.98, 39.06], [-4.16, 3.19, 37.25], [-6.55, 3.98, 36.5], [-4.16, 3.19, 35.75], [-6.55, 3.98, 33.93], [-4.14, 3.18, 33.19], [-6.55, 3.97, 32.45], [-4.14, 3.17, 30.61], [-6.53, 4.01, 30.01], [-4.23, 3.17, 29.11], [-0.19, 7.16, 47.2], [-2.58, 7.96, 46.4], [-0.19, 7.16, 45.69], [-2.58, 0.0, 43.87], [-4.97, 0.8, 43.12], [-2.57, -0.0, 42.38], [-4.96, 0.8, 40.56], [-2.57, 0.0, 39.81], [-4.96, 0.8, 39.06], [-2.57, -0.0, 37.25], [-4.96, 0.8, 36.5], [-2.57, -0.0, 35.75], [-4.96, 0.8, 33.93], [-2.56, 0.02, 33.17], [-4.97, 0.83, 32.46], [-2.55, 0.01, 30.54], [-4.98, 0.81, 30.07], [-2.67, 7.86, 29.05]], "largest_force_eV_per_A": 0.04}, "notes_on_the_results": {"warnings": ["KTaO₃'s bare levels, and so the dipole, are those of its partly filled plane, and may be far from a real surface's. So may the line-up, where the crystals hardly bond."]}, "run_times": ["structure search with the learned potential PET-MAD and D3 (190 atoms): 733 s on 16 vCPUs (AMD EPYC).", "r²SCAN+rVV10 potentials and edges of a bulk crystal in our DFT code, 2 runs (3 to 5 atoms): 4 to 7 s each on 16 vCPUs (AMD EPYC, Intel Xeon).", "HSE06 band edges of a bulk crystal in our DFT code, 2 runs (3 to 5 atoms): 6 to 8 s each on 16 vCPUs (AMD EPYC, Intel Xeon).", "r²SCAN+rVV10 relaxation of a slab in our DFT code, 3 runs (90 to 190 atoms): 66 to 726 s each on 16 vCPUs (AMD EPYC, Intel Xeon).", "r²SCAN+rVV10 single point of a slab in our DFT code, 3 runs (90 to 190 atoms): 65 to 318 s each on 16 vCPUs (AMD EPYC)."]}